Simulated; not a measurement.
{"series": "Thermal ALD on NiSi₂(111) from Ni(PF3)4", "what_changes": "the co-reactant", "about": "These values are gathered from the members' own records, and the series may have further members that aren't given here. A pair of members is compared in the methods that have both. The methods disagree on it if two put it in opposite orders, each by more than any stated margin, and it's otherwise too close to tell if one is within that margin. Signs are counted likewise. A percentage is null where the mean size is within the margin. Agreement between methods doesn't show that they're right.", "quantities": [{"quantity": "the width of the film's window of self-limited growth up to 400 °C, in K (25 for each temperature in it)", "methods_and_checks": ["Our own mean-field simulations of thermal ALD on one face of the film, every 25 °C from 50 to 650 °C, with rate constants from plane-wave DFT: rev-vdW-DF2's structures and vibrations, and each functional's single points. Doses are 10 Pa of the precursor for 2 s and 100 Pa of each co-reactant for 10 s. optB88-vdW is close kin to rev-vdW-DF2, and RPBE has no dispersion, which can give a molecule a false barrier to landing. The model has only the film's own surface and buries free carbon only where a quantity says so, so it can miss the decomposition that ends a real window. It assumes that by-products never return, so that an uphill cycle can run, that a dose of Si or B limits itself, and that just one layer of a compound film can react in a cycle, and mixes freely. It also assumes that H and a co-reactant's own species don't crowd the precursor's, though in DFT's layers they do. Many windows rest on that, so a note gives rev-vdW-DF2's value with shared crowding where it differs. Each cycle has its own list of steps, whose choice can change a carbon-bearing precursor's growth hundreds of times, and decide whether there is any. A full layer can jam, since a step's products need their whole size in it, which can give a false lack of growth. Growth can be very sensitive to those sizes: making one residue 7% smaller cut one cycle's a hundredfold, and giving fragments that differ only in H their own sizes, in place of one, moved some onsets by over 200 K, in several functionals alike. Growth counts as the film's where it's near its composition, the precursor doesn't go on depositing with its residues, and no one foreign solid stays favoured, with over one atom a nm² of its foreign elements on the face, through all the doses (in unlimited growth, the precursor's) of the last cycle, or of most of the last ones where they swing. One usually is after some dose, so a real film may be impure. Growth doesn't count as self-limited where a longer dose of the precursor, or of a co-reactant with Al or Zn, was found to raise the deposit steeply, to several layers. All four functionals put every checked deposition from a halide, a carbonyl or RuO4 too far uphill, by about half of its enthalpy's mean size, so a lack of growth, or etching, may be false even where they agree. This model missed our pass mark against published processes (70% of each outcome right, and temperatures within 50 K, better than guessing their median and 75% in order). So did an earlier version, whose cases guided its changes. It ran at its own doses, on flat faces, and is fitted to no case, but wasn't built blind to any. Growth counted, self-limited or not, at any temperature that the paper tried, unless one foreign solid stayed favoured. The figures are rev-vdW-DF2's. Its new cases are too few for a pass. Of 6 processes that grew the metal, it grew it in 3, but all of those are just old cases with one more dose. In 6 that grew an oxide or a nitride, it grew no metal, but nothing else either. For 7 precursors, its temperatures of decomposition were a mean 219 K from the published ones (42% of the absolute temperature; +162 K with its sign), or 120 K (23%; +40 K) if their carbon can become graphite, against 85 K for guessing their median. Many of the published ones are only upper bounds, and one is disputed. On the old cases, which are no test of the changes, it grew the metal in 19 of the 24 that did (RPBE in 4, and rev-vdW-DF2 in 2 if every adsorbate crowds every other), and wrongly in 3 of the 11 that didn't. It was off by 78 K (16%; +58 K) in 18 lowest reported temperatures of growth, against 47 K for guessing, and by 267 K (50%; +255 K) in 8 of decomposition, or 126 K (24%; +37 K) with graphite, against 86 K. Temperatures outside 50 to 650 °C count as those ends, and without graphite 9 of the 15 precursors didn't decompose below 650 °C. Most of the processes that grew the metal burn the ligands of Ru, Rh or Ir, and none confirms the model's growth from a chloride, or of a silicide or an aluminide. The model also missed our pass mark on published processes for Co, Cu, Ni, Pt, W and four nitrides, with no silicide or aluminide among them. They were listed beforehand, but the model was then changed after runs on closely related cycles, and a few weren't calculated. In rev-vdW-DF2 it grew the metal in 13 of 15 that did (7 if every adsorbate crowds every other, and 4 in RPBE), though two of those were only a Cu precursor's own decomposition. The count stayed at 13 until more of nitrogen's steps were added, which made it 14, but that came after these results had been seen, so the gain is no test. It grew the metal in just 2 of 12 more that had been set aside as poorer tests. It grew a conducting nitride in 2 of 10 that did, and only from 450 °C. Of 28 that gave an oxide, another nitride or nothing, it wrongly grew the conductor in 11 (4 with that crowding), and nothing in 14. With O₂ or O₃ as the only co-reactant, all 12 processes of Co, Cu, Ni and W really gave oxides, but it gave the metal in 7. It was off by a mean 122 K (23% of the absolute temperature; +89 K with its sign) in 11 lowest reported temperatures of growth, most of all on the nitrides, against 79 K for guessing their median. In 11 temperatures of decomposition, many only bounds and none on Cu or Ni, it was off by 264 K (51%; +264 K), or 135 K (26%; +84 K) with graphite, against 66 K. Those figures count as 650 °C the 2 that didn't grow below that, and the 7 that didn't decompose (1 with graphite)."], "members": [{"member": "Si2Cl6 and then H2", "rev-vdW-DF2": 0.0, "r²SCAN+rVV10": 0.0, "optB88-vdW": 0.0, "RPBE": 0.0}, {"member": "Si2H6", "rev-vdW-DF2": 0.0, "r²SCAN+rVV10": 0.0, "optB88-vdW": 0.0, "RPBE": 0.0}, {"member": "Si3H8", "rev-vdW-DF2": 0.0, "r²SCAN+rVV10": 0.0, "optB88-vdW": 0.0, "RPBE": 0.0}, {"member": "SiCl4 and then H2", "rev-vdW-DF2": 0.0, "r²SCAN+rVV10": 0.0, "optB88-vdW": 0.0, "RPBE": 0.0}, {"member": "SiH2Cl2", "rev-vdW-DF2": 0.0, "r²SCAN+rVV10": 0.0, "optB88-vdW": 0.0, "RPBE": 0.0}, {"member": "SiH2I2", "rev-vdW-DF2": 0.0, "r²SCAN+rVV10": 0.0, "optB88-vdW": 0.0, "RPBE": 0.0}, {"member": "SiH3CH3", "note": "Near or below the simulated amounts of CH3*, DFT's layers rebuild the face or react, so their saturation is unsure, and a real face may go on reacting.", "rev-vdW-DF2": 0.0, "r²SCAN+rVV10": 0.0, "optB88-vdW": 0.0, "RPBE": 0.0}, {"member": "SiH3Cl", "rev-vdW-DF2": 0.0, "r²SCAN+rVV10": 0.0, "optB88-vdW": 0.0, "RPBE": 0.0}, {"member": "SiH3N(CH3)2", "rev-vdW-DF2": 0.0, "r²SCAN+rVV10": 0.0, "optB88-vdW": 0.0, "RPBE": 0.0}, {"member": "SiH4", "rev-vdW-DF2": 0.0, "r²SCAN+rVV10": 0.0, "optB88-vdW": 0.0, "RPBE": 0.0}, {"member": "SiH4 and then H2", "rev-vdW-DF2": 0.0, "r²SCAN+rVV10": 0.0, "optB88-vdW": 0.0, "RPBE": 0.0}, {"member": "SiHCl3 and then H2", "note": "Near or below the simulated amounts of Cl*, DFT's layers rebuild the face or react, so their saturation is unsure, and a real face may go on reacting.", "rev-vdW-DF2": 0.0, "r²SCAN+rVV10": 0.0, "optB88-vdW": 0.0, "RPBE": 0.0}], "agreement": {"margin": 25.0, "all methods but RPBE": {"on_each_member's_sign": {"agree": 0, "disagree": 0, "too_close_to_tell": 12}, "on_each_pair's_order": {"agree": 0, "disagree": 0, "too_close_to_tell": 66}}, "all methods": {"on_each_member's_sign": {"agree": 0, "disagree": 0, "too_close_to_tell": 12}, "on_each_pair's_order": {"agree": 0, "disagree": 0, "too_close_to_tell": 66}}, "r²SCAN+rVV10 against rev-vdW-DF2": {"on_each_member's_sign": {"agree": 0, "disagree": 0, "too_close_to_tell": 12}, "on_each_pair's_order": {"agree": 0, "disagree": 0, "too_close_to_tell": 66}, "mean_difference": 0.0, "mean_absolute_difference_as_percent_of_the_mean_size": null, "mean_absolute_difference_in_changes_between_members_as_percent_of_their_mean_size": null}, "optB88-vdW against rev-vdW-DF2": {"on_each_member's_sign": {"agree": 0, "disagree": 0, "too_close_to_tell": 12}, "on_each_pair's_order": {"agree": 0, "disagree": 0, "too_close_to_tell": 66}, "mean_difference": 0.0, "mean_absolute_difference_as_percent_of_the_mean_size": null, "mean_absolute_difference_in_changes_between_members_as_percent_of_their_mean_size": null}, "RPBE against rev-vdW-DF2": {"on_each_member's_sign": {"agree": 0, "disagree": 0, "too_close_to_tell": 12}, "on_each_pair's_order": {"agree": 0, "disagree": 0, "too_close_to_tell": 66}, "mean_difference": 0.0, "mean_absolute_difference_as_percent_of_the_mean_size": null, "mean_absolute_difference_in_changes_between_members_as_percent_of_their_mean_size": null}}}]}